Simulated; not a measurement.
{"series": "Thermal ALD on IrSi(011) with SiH3CH3", "what_changes": "the metal's precursor", "about": "These values are gathered from the members' own records, and the series may have further members that aren't given here. A pair of members is compared in the methods that have both. The methods disagree on it if two put it in opposite orders, each by more than any stated margin, and it's otherwise too close to tell if one is within that margin. Signs are counted likewise. A percentage is null where the mean size is within the margin. Agreement between methods doesn't show that they're right.", "quantities": [{"quantity": "the lowest temperature at which the film grows, limited or not, in K", "methods_and_checks": ["Our own mean-field simulations of thermal ALD on one face of the film, every 25 °C from 50 to 650 °C, with rate constants from plane-wave DFT: rev-vdW-DF2's structures and vibrations, and each functional's single points. Doses are 10 Pa of the precursor for 2 s and 100 Pa of each co-reactant for 10 s. optB88-vdW is close kin to rev-vdW-DF2, and RPBE has no dispersion, which can give a molecule a false barrier to landing. The model has only the film's own surface and buries free carbon only where a quantity says so, so it can miss the decomposition that ends a real window. It assumes that by-products never return, so that an uphill cycle can run, that a dose of Si or B limits itself, and that just one layer of a compound film can react in a cycle, and mixes freely. It also assumes that H and a co-reactant's own species don't crowd the precursor's, though in DFT's layers they do. Many windows rest on that, so a note gives rev-vdW-DF2's value with shared crowding where it differs. Each cycle has its own list of steps, whose choice can change a carbon-bearing precursor's growth hundreds of times, and decide whether there is any. A full layer can jam, since a step's products need their whole size in it, which can give a false lack of growth. Growth can be very sensitive to those sizes: making one residue 7% smaller cut one cycle's a hundredfold, and giving fragments that differ only in H their own sizes, in place of one, moved some onsets by over 200 K, in several functionals alike. Growth counts as the film's where it's near its composition, the precursor doesn't go on depositing with its residues, and no one foreign solid stays favoured, with over one atom a nm² of its foreign elements on the face, through all the doses (in unlimited growth, the precursor's) of the last cycle, or of most of the last ones where they swing. One usually is after some dose, so a real film may be impure. Growth doesn't count as self-limited where a longer dose of the precursor, or of a co-reactant with Al or Zn, was found to raise the deposit steeply, to several layers. All four functionals put every checked deposition from a halide, a carbonyl or RuO4 too far uphill, by about half of its enthalpy's mean size, so a lack of growth, or etching, may be false even where they agree. This model missed our pass mark against published processes (70% of each outcome right, and temperatures within 50 K, better than guessing their median and 75% in order). So did an earlier version, whose cases guided its changes. It ran at its own doses, on flat faces, and is fitted to no case, but wasn't built blind to any. Growth counted, self-limited or not, at any temperature that the paper tried, unless one foreign solid stayed favoured. The figures are rev-vdW-DF2's. Its new cases are too few for a pass. Of 6 processes that grew the metal, it grew it in 3, but all of those are just old cases with one more dose. In 6 that grew an oxide or a nitride, it grew no metal, but nothing else either. For 7 precursors, its temperatures of decomposition were a mean 219 K from the published ones (42% of the absolute temperature; +162 K with its sign), or 120 K (23%; +40 K) if their carbon can become graphite, against 85 K for guessing their median. Many of the published ones are only upper bounds, and one is disputed. On the old cases, which are no test of the changes, it grew the metal in 19 of the 24 that did (RPBE in 4, and rev-vdW-DF2 in 2 if every adsorbate crowds every other), and wrongly in 3 of the 11 that didn't. It was off by 78 K (16%; +58 K) in 18 lowest reported temperatures of growth, against 47 K for guessing, and by 267 K (50%; +255 K) in 8 of decomposition, or 126 K (24%; +37 K) with graphite, against 86 K. Temperatures outside 50 to 650 °C count as those ends, and without graphite 9 of the 15 precursors didn't decompose below 650 °C. Most of the processes that grew the metal burn the ligands of Ru, Rh or Ir, and none confirms the model's growth from a chloride, or of a silicide or an aluminide. The model also missed our pass mark on published processes for Co, Cu, Ni, Pt, W and four nitrides, with no silicide or aluminide among them. They were listed beforehand, but the model was then changed after runs on closely related cycles, and a few weren't calculated. In rev-vdW-DF2 it grew the metal in 13 of 15 that did (7 if every adsorbate crowds every other, and 4 in RPBE), though two of those were only a Cu precursor's own decomposition. The count stayed at 13 until more of nitrogen's steps were added, which made it 14, but that came after these results had been seen, so the gain is no test. It grew the metal in just 2 of 12 more that had been set aside as poorer tests. It grew a conducting nitride in 2 of 10 that did, and only from 450 °C. Of 28 that gave an oxide, another nitride or nothing, it wrongly grew the conductor in 11 (4 with that crowding), and nothing in 14. With O₂ or O₃ as the only co-reactant, all 12 processes of Co, Cu, Ni and W really gave oxides, but it gave the metal in 7. It was off by a mean 122 K (23% of the absolute temperature; +89 K with its sign) in 11 lowest reported temperatures of growth, most of all on the nitrides, against 79 K for guessing their median. In 11 temperatures of decomposition, many only bounds and none on Cu or Ni, it was off by 264 K (51%; +264 K), or 135 K (26%; +84 K) with graphite, against 66 K. Those figures count as 650 °C the 2 that didn't grow below that, and the 7 that didn't decompose (1 with graphite)."], "members": [{"member": "Ir(C2H4)2Cp", "note": "None up to 923 K in rev-vdW-DF2, r²SCAN+rVV10, optB88-vdW and RPBE. Any metal from the precursor by itself grows at this compound face's rates, though it would soon cover the face, so such growth may be false. The precursor's carbon has no sink in the model's main runs, so any that stays shuts the face, and limits the growth by assumption. A lack of deposition by the precursor alone, or a window's upper end, is therefore no sign that it's stable. In the other limit, if its carbon can also become graphite with no barrier, which may be too easy, the precursor alone first goes on depositing at 400 °C in rev-vdW-DF2. Only bare C atoms and chains become graphite, so any other fragments can jam the face, and delay that by over 100 K."}, {"member": "Ir(CH2CHCH2)(CO)3", "note": "None up to 923 K in rev-vdW-DF2, r²SCAN+rVV10 and optB88-vdW. How much of it would form wasn't calculated. Any metal from the precursor by itself grows at this compound face's rates, though it would soon cover the face, so such growth may be false. The precursor's carbon has no sink in the model's main runs, so any that stays shuts the face, and limits the growth by assumption. A lack of deposition by the precursor alone, or a window's upper end, is therefore no sign that it's stable. In the other limit, if its carbon can also become graphite with no barrier, which may be too easy, the precursor alone first goes on depositing at 225 °C in rev-vdW-DF2. Only bare C atoms and chains become graphite, so any other fragments can jam the face, and delay that by over 100 K.", "RPBE": 898.0}, {"member": "Ir(CH2CHCH2)3", "note": "None up to 923 K in rev-vdW-DF2, r²SCAN+rVV10, optB88-vdW and RPBE. How much of it would form wasn't calculated. Any metal from the precursor by itself grows at this compound face's rates, though it would soon cover the face, so such growth may be false. The precursor's carbon has no sink in the model's main runs, so any that stays shuts the face, and limits the growth by assumption. A lack of deposition by the precursor alone, or a window's upper end, is therefore no sign that it's stable. In the other limit, if its carbon can also become graphite with no barrier, which may be too easy, the precursor alone first goes on depositing at 225 °C in rev-vdW-DF2. Only bare C atoms and chains become graphite, so any other fragments can jam the face, and delay that by over 100 K."}, {"member": "Ir(EtCp)(cod)", "note": "None up to 923 K in rev-vdW-DF2, r²SCAN+rVV10, optB88-vdW and RPBE. Any metal from the precursor by itself grows at this compound face's rates, though it would soon cover the face, so such growth may be false. At 600 °C in optB88-vdW the deposit rises in step with the precursor's dose, though the precursor alone deposits almost nothing. That run has only the shared steps, and may crowd the precursor's own O, N or Si differently, so either result may be false. The precursor's carbon has no sink in the model's main runs, so any that stays shuts the face, and limits the growth by assumption. A lack of deposition by the precursor alone, or a window's upper end, is therefore no sign that it's stable. In the other limit, if its carbon can also become graphite with no barrier, which may be too easy, the precursor alone first goes on depositing at 500 °C in rev-vdW-DF2. Only bare C atoms and chains become graphite, so any other fragments can jam the face, and delay that by over 100 K."}, {"member": "Ir(Me-amd)(CO)2", "note": "None up to 923 K in rev-vdW-DF2, r²SCAN+rVV10 and optB88-vdW. In optB88-vdW it may lie at a temperature above 673 K whose equations couldn't be integrated. How much of it would form wasn't calculated. Any metal from the precursor by itself grows at this compound face's rates, though it would soon cover the face, so such growth may be false. As the precursor lands, a ligand already lets go of much of its hold on the metal, so its binding includes that, and its first barriers aren't those of the whole molecule. Whether a search finds such a form is partly chance, and can make similar precursors' binding differ by over 2 eV. The precursor's carbon has no sink in the model's main runs, so any that stays shuts the face, and limits the growth by assumption. A lack of deposition by the precursor alone, or a window's upper end, is therefore no sign that it's stable. In the other limit, if its carbon can also become graphite with no barrier, which may be too easy, the precursor alone first goes on depositing at 225 °C in rev-vdW-DF2. Only bare C atoms and chains become graphite, so any other fragments can jam the face, and delay that by over 100 K. In rev-vdW-DF2 at 250 °C a dose converts or removes nearly all of the main solid in the one layer within reach, so with a deeper reach it might go on."}, {"member": "Ir(acac)(CO)2", "note": "None up to 923 K in rev-vdW-DF2, r²SCAN+rVV10, optB88-vdW and RPBE. With shared crowding, 648 K. How much of it would form wasn't calculated. Any metal from the precursor by itself grows at this compound face's rates, though it would soon cover the face, so such growth may be false. As the precursor lands, a ligand already lets go of much of its hold on the metal, so its binding includes that, and its first barriers aren't those of the whole molecule. Whether a search finds such a form is partly chance, and can make similar precursors' binding differ by over 2 eV. The precursor's carbon has no sink in the model's main runs, so any that stays shuts the face, and limits the growth by assumption. A lack of deposition by the precursor alone, or a window's upper end, is therefore no sign that it's stable. In the other limit, if its carbon can also become graphite with no barrier, which may be too easy, the precursor alone first goes on depositing at 550 °C in rev-vdW-DF2. Only bare C atoms and chains become graphite, so any other fragments can jam the face, and delay that by over 100 K. In rev-vdW-DF2 at 350 to 400 °C a dose converts or removes nearly all of the main solid in the one layer within reach, so with a deeper reach it might go on. Near or below the simulated amounts of O*, DFT's layers rebuild the face or react, so their saturation is unsure, and a real face may go on reacting."}, {"member": "Ir(acac)3", "note": "None up to 923 K in rev-vdW-DF2, r²SCAN+rVV10, optB88-vdW and RPBE. Any metal from the precursor by itself grows at this compound face's rates, though it would soon cover the face, so such growth may be false. The precursor's carbon has no sink in the model's main runs, so any that stays shuts the face, and limits the growth by assumption. A lack of deposition by the precursor alone, or a window's upper end, is therefore no sign that it's stable. In the other limit, if its carbon can also become graphite with no barrier, which may be too easy, the precursor alone first goes on depositing at 250 °C in rev-vdW-DF2. Only bare C atoms and chains become graphite, so any other fragments can jam the face, and delay that by over 100 K. In rev-vdW-DF2 at 350 °C a dose converts or removes nearly all of the main solid in the one layer within reach, so with a deeper reach it might go on."}, {"member": "IrCl(CO)3", "note": "None up to 923 K in rev-vdW-DF2, r²SCAN+rVV10 and optB88-vdW. With shared crowding, 623 K. How much of it would form wasn't calculated. At 225 and 350 to 425 °C in RPBE the deposit's ratio of Si to Ir is over an eighth off 1, so some or all of it is another silicide or the metal, though it counts as IrSi. Any metal from the precursor by itself grows at this compound face's rates, though it would soon cover the face, so such growth may be false. The precursor's carbon has no sink in the model's main runs, so any that stays shuts the face, and limits the growth by assumption. A lack of deposition by the precursor alone, or a window's upper end, is therefore no sign that it's stable. In the other limit, if its carbon can also become graphite with no barrier, which may be too easy, the precursor alone first goes on depositing at 325 °C in rev-vdW-DF2. Only bare C atoms and chains become graphite, so any other fragments can jam the face, and delay that by over 100 K. Growth counts as self-limited at 325 °C in rev-vdW-DF2, but may not be saturated, since at up to 100 K less the deposit rises steeply with a longer dose. In rev-vdW-DF2 at 325 to 400 °C a dose converts or removes nearly all of the main solid in the one layer within reach, so with a deeper reach it might go on.", "RPBE": 498.0}, {"member": "IrCl3", "note": "None up to 923 K in RPBE. How much of it would form wasn't calculated. At 300 to 650 °C in rev-vdW-DF2; 300 to 375 °C in r²SCAN+rVV10; 275 to 325 and 525 to 650 °C in optB88-vdW the deposit's ratio of Si to Ir is over an eighth off 1, so some or all of it is another silicide or the metal, though it counts as IrSi. Any metal from the precursor by itself grows at this compound face's rates, though it would soon cover the face, so such growth may be false. In rev-vdW-DF2, if it is as volatile as IrI3, IrCl3's dose is over 10,000 times its vapour pressure at 50 to 600 °C, so it would probably just condense there. The model doesn't let it, so any growth there may be false. In rev-vdW-DF2 at 225 to 300 °C a dose converts or removes nearly all of the main solid in the one layer within reach, so with a deeper reach it might go on. Near or below the simulated amounts of Cl*, DFT's layers rebuild the face or react, so their saturation is unsure, and a real face may go on reacting.", "r²SCAN+rVV10": 573.0}, {"member": "IrCp(CO)2", "note": "None up to 923 K in rev-vdW-DF2, r²SCAN+rVV10, optB88-vdW and RPBE. Any metal from the precursor by itself grows at this compound face's rates, though it would soon cover the face, so such growth may be false. As the precursor lands, a ligand already lets go of much of its hold on the metal, so its binding includes that, and its first barriers aren't those of the whole molecule. Whether a search finds such a form is partly chance, and can make similar precursors' binding differ by over 2 eV. The precursor's carbon has no sink in the model's main runs, so any that stays shuts the face, and limits the growth by assumption. A lack of deposition by the precursor alone, or a window's upper end, is therefore no sign that it's stable. In the other limit, if its carbon can also become graphite with no barrier, which may be too easy, the precursor alone first goes on depositing at 350 °C in rev-vdW-DF2. Only bare C atoms and chains become graphite, so any other fragments can jam the face, and delay that by over 100 K."}, {"member": "IrF6", "note": "With shared crowding, none. At 250 °C rev-vdW-DF2 favours solid C after SiH3CH3, by 1.22 eV an atom. The model keeps such atoms on top, for another dose to remove, so a real film may be less pure, or that solid. At 250 °C in optB88-vdW; 325 to 375 °C in RPBE the deposit's ratio of Si to Ir is over an eighth off 1, so some or all of it is another silicide or the metal, though it counts as IrSi. IrF4 leaves as fast as its vapour pressure in the model allows at 50 °C in r²SCAN+rVV10; 50 °C in optB88-vdW. That rate is an upper bound, and the pressure can be several powers of ten off, so any etching, onset or end of growth there is unsure. In rev-vdW-DF2 at 225 to 400 °C a dose converts or removes nearly all of the main solid in the one layer within reach, so with a deeper reach it might go on. Near or below the simulated amounts of F*, DFT's layers rebuild the face or react, so their saturation is unsure, and a real face may go on reacting.", "r²SCAN+rVV10": 573.0}, {"member": "IrH(PF3)4", "note": "None up to 923 K in rev-vdW-DF2, r²SCAN+rVV10, optB88-vdW and RPBE. Any metal from the precursor by itself grows at this compound face's rates, though it would soon cover the face, so such growth may be false. Near or below the simulated amounts of P*, DFT's layers rebuild the face or react, so their saturation is unsure, and a real face may go on reacting."}]}, {"quantity": "the lowest temperature at which the precursor by itself goes on depositing its metal, or a carbide, nitride, oxide or phosphide of it, in K", "methods_and_checks": ["Our own mean-field simulations of thermal ALD on one face of the film, every 25 °C from 50 to 650 °C, with rate constants from plane-wave DFT: rev-vdW-DF2's structures and vibrations, and each functional's single points. Doses are 10 Pa of the precursor for 2 s and 100 Pa of each co-reactant for 10 s. optB88-vdW is close kin to rev-vdW-DF2, and RPBE has no dispersion, which can give a molecule a false barrier to landing. The model has only the film's own surface and buries free carbon only where a quantity says so, so it can miss the decomposition that ends a real window. It assumes that by-products never return, so that an uphill cycle can run, that a dose of Si or B limits itself, and that just one layer of a compound film can react in a cycle, and mixes freely. It also assumes that H and a co-reactant's own species don't crowd the precursor's, though in DFT's layers they do. Many windows rest on that, so a note gives rev-vdW-DF2's value with shared crowding where it differs. Each cycle has its own list of steps, whose choice can change a carbon-bearing precursor's growth hundreds of times, and decide whether there is any. A full layer can jam, since a step's products need their whole size in it, which can give a false lack of growth. Growth can be very sensitive to those sizes: making one residue 7% smaller cut one cycle's a hundredfold, and giving fragments that differ only in H their own sizes, in place of one, moved some onsets by over 200 K, in several functionals alike. Growth counts as the film's where it's near its composition, the precursor doesn't go on depositing with its residues, and no one foreign solid stays favoured, with over one atom a nm² of its foreign elements on the face, through all the doses (in unlimited growth, the precursor's) of the last cycle, or of most of the last ones where they swing. One usually is after some dose, so a real film may be impure. Growth doesn't count as self-limited where a longer dose of the precursor, or of a co-reactant with Al or Zn, was found to raise the deposit steeply, to several layers. All four functionals put every checked deposition from a halide, a carbonyl or RuO4 too far uphill, by about half of its enthalpy's mean size, so a lack of growth, or etching, may be false even where they agree. This model missed our pass mark against published processes (70% of each outcome right, and temperatures within 50 K, better than guessing their median and 75% in order). So did an earlier version, whose cases guided its changes. It ran at its own doses, on flat faces, and is fitted to no case, but wasn't built blind to any. Growth counted, self-limited or not, at any temperature that the paper tried, unless one foreign solid stayed favoured. The figures are rev-vdW-DF2's. Its new cases are too few for a pass. Of 6 processes that grew the metal, it grew it in 3, but all of those are just old cases with one more dose. In 6 that grew an oxide or a nitride, it grew no metal, but nothing else either. For 7 precursors, its temperatures of decomposition were a mean 219 K from the published ones (42% of the absolute temperature; +162 K with its sign), or 120 K (23%; +40 K) if their carbon can become graphite, against 85 K for guessing their median. Many of the published ones are only upper bounds, and one is disputed. On the old cases, which are no test of the changes, it grew the metal in 19 of the 24 that did (RPBE in 4, and rev-vdW-DF2 in 2 if every adsorbate crowds every other), and wrongly in 3 of the 11 that didn't. It was off by 78 K (16%; +58 K) in 18 lowest reported temperatures of growth, against 47 K for guessing, and by 267 K (50%; +255 K) in 8 of decomposition, or 126 K (24%; +37 K) with graphite, against 86 K. Temperatures outside 50 to 650 °C count as those ends, and without graphite 9 of the 15 precursors didn't decompose below 650 °C. Most of the processes that grew the metal burn the ligands of Ru, Rh or Ir, and none confirms the model's growth from a chloride, or of a silicide or an aluminide. The model also missed our pass mark on published processes for Co, Cu, Ni, Pt, W and four nitrides, with no silicide or aluminide among them. They were listed beforehand, but the model was then changed after runs on closely related cycles, and a few weren't calculated. In rev-vdW-DF2 it grew the metal in 13 of 15 that did (7 if every adsorbate crowds every other, and 4 in RPBE), though two of those were only a Cu precursor's own decomposition. The count stayed at 13 until more of nitrogen's steps were added, which made it 14, but that came after these results had been seen, so the gain is no test. It grew the metal in just 2 of 12 more that had been set aside as poorer tests. It grew a conducting nitride in 2 of 10 that did, and only from 450 °C. Of 28 that gave an oxide, another nitride or nothing, it wrongly grew the conductor in 11 (4 with that crowding), and nothing in 14. With O₂ or O₃ as the only co-reactant, all 12 processes of Co, Cu, Ni and W really gave oxides, but it gave the metal in 7. It was off by a mean 122 K (23% of the absolute temperature; +89 K with its sign) in 11 lowest reported temperatures of growth, most of all on the nitrides, against 79 K for guessing their median. In 11 temperatures of decomposition, many only bounds and none on Cu or Ni, it was off by 264 K (51%; +264 K), or 135 K (26%; +84 K) with graphite, against 66 K. Those figures count as 650 °C the 2 that didn't grow below that, and the 7 that didn't decompose (1 with graphite)."], "members": [{"member": "Ir(C2H4)2Cp", "note": "No temperature can be given in RPBE. Any metal from the precursor by itself grows at this compound face's rates, though it would soon cover the face, so such growth may be false. The precursor's carbon has no sink in the model's main runs, so any that stays shuts the face, and limits the growth by assumption. A lack of deposition by the precursor alone, or a window's upper end, is therefore no sign that it's stable. In the other limit, if its carbon can also become graphite with no barrier, which may be too easy, the precursor alone first goes on depositing at 400 °C in rev-vdW-DF2. Only bare C atoms and chains become graphite, so any other fragments can jam the face, and delay that by over 100 K.", "rev-vdW-DF2": 723.0, "r²SCAN+rVV10": 748.0, "optB88-vdW": 698.0}, {"member": "Ir(CH2CHCH2)(CO)3", "note": "Any metal from the precursor by itself grows at this compound face's rates, though it would soon cover the face, so such growth may be false. The precursor's carbon has no sink in the model's main runs, so any that stays shuts the face, and limits the growth by assumption. A lack of deposition by the precursor alone, or a window's upper end, is therefore no sign that it's stable. In the other limit, if its carbon can also become graphite with no barrier, which may be too easy, the precursor alone first goes on depositing at 225 °C in rev-vdW-DF2. Only bare C atoms and chains become graphite, so any other fragments can jam the face, and delay that by over 100 K.", "rev-vdW-DF2": 498.0, "optB88-vdW": 498.0}, {"member": "Ir(CH2CHCH2)3", "note": "No temperature can be given in RPBE. Any metal from the precursor by itself grows at this compound face's rates, though it would soon cover the face, so such growth may be false. The precursor's carbon has no sink in the model's main runs, so any that stays shuts the face, and limits the growth by assumption. A lack of deposition by the precursor alone, or a window's upper end, is therefore no sign that it's stable. In the other limit, if its carbon can also become graphite with no barrier, which may be too easy, the precursor alone first goes on depositing at 225 °C in rev-vdW-DF2. Only bare C atoms and chains become graphite, so any other fragments can jam the face, and delay that by over 100 K.", "rev-vdW-DF2": 498.0}, {"member": "Ir(EtCp)(cod)", "note": "No temperature can be given in rev-vdW-DF2, r²SCAN+rVV10 and RPBE. Any metal from the precursor by itself grows at this compound face's rates, though it would soon cover the face, so such growth may be false. At 600 °C in optB88-vdW the deposit rises in step with the precursor's dose, though the precursor alone deposits almost nothing. That run has only the shared steps, and may crowd the precursor's own O, N or Si differently, so either result may be false. The precursor's carbon has no sink in the model's main runs, so any that stays shuts the face, and limits the growth by assumption. A lack of deposition by the precursor alone, or a window's upper end, is therefore no sign that it's stable. In the other limit, if its carbon can also become graphite with no barrier, which may be too easy, the precursor alone first goes on depositing at 500 °C in rev-vdW-DF2. Only bare C atoms and chains become graphite, so any other fragments can jam the face, and delay that by over 100 K.", "optB88-vdW": 798.0}, {"member": "Ir(Me-amd)(CO)2", "note": "Any metal from the precursor by itself grows at this compound face's rates, though it would soon cover the face, so such growth may be false. As the precursor lands, a ligand already lets go of much of its hold on the metal, so its binding includes that, and its first barriers aren't those of the whole molecule. Whether a search finds such a form is partly chance, and can make similar precursors' binding differ by over 2 eV. The precursor's carbon has no sink in the model's main runs, so any that stays shuts the face, and limits the growth by assumption. A lack of deposition by the precursor alone, or a window's upper end, is therefore no sign that it's stable. In the other limit, if its carbon can also become graphite with no barrier, which may be too easy, the precursor alone first goes on depositing at 225 °C in rev-vdW-DF2. Only bare C atoms and chains become graphite, so any other fragments can jam the face, and delay that by over 100 K.", "rev-vdW-DF2": 498.0, "r²SCAN+rVV10": 573.0}, {"member": "Ir(acac)(CO)2", "note": "No temperature can be given in r²SCAN+rVV10, optB88-vdW and RPBE. With shared crowding, 873 K. Any metal from the precursor by itself grows at this compound face's rates, though it would soon cover the face, so such growth may be false. As the precursor lands, a ligand already lets go of much of its hold on the metal, so its binding includes that, and its first barriers aren't those of the whole molecule. Whether a search finds such a form is partly chance, and can make similar precursors' binding differ by over 2 eV. The precursor's carbon has no sink in the model's main runs, so any that stays shuts the face, and limits the growth by assumption. A lack of deposition by the precursor alone, or a window's upper end, is therefore no sign that it's stable. In the other limit, if its carbon can also become graphite with no barrier, which may be too easy, the precursor alone first goes on depositing at 550 °C in rev-vdW-DF2. Only bare C atoms and chains become graphite, so any other fragments can jam the face, and delay that by over 100 K. Near or below the simulated amounts of O*, DFT's layers rebuild the face or react, so their saturation is unsure, and a real face may go on reacting."}, {"member": "Ir(acac)3", "note": "No temperature can be given in RPBE. Any metal from the precursor by itself grows at this compound face's rates, though it would soon cover the face, so such growth may be false. The precursor's carbon has no sink in the model's main runs, so any that stays shuts the face, and limits the growth by assumption. A lack of deposition by the precursor alone, or a window's upper end, is therefore no sign that it's stable. In the other limit, if its carbon can also become graphite with no barrier, which may be too easy, the precursor alone first goes on depositing at 250 °C in rev-vdW-DF2. Only bare C atoms and chains become graphite, so any other fragments can jam the face, and delay that by over 100 K.", "r²SCAN+rVV10": 598.0, "optB88-vdW": 623.0}, {"member": "IrCl(CO)3", "note": "Any metal from the precursor by itself grows at this compound face's rates, though it would soon cover the face, so such growth may be false. The precursor's carbon has no sink in the model's main runs, so any that stays shuts the face, and limits the growth by assumption. A lack of deposition by the precursor alone, or a window's upper end, is therefore no sign that it's stable. In the other limit, if its carbon can also become graphite with no barrier, which may be too easy, the precursor alone first goes on depositing at 325 °C in rev-vdW-DF2. Only bare C atoms and chains become graphite, so any other fragments can jam the face, and delay that by over 100 K. ", "rev-vdW-DF2": 598.0, "r²SCAN+rVV10": 623.0, "optB88-vdW": 623.0, "RPBE": 673.0}, {"member": "IrCl3", "note": "Any metal from the precursor by itself grows at this compound face's rates, though it would soon cover the face, so such growth may be false. In rev-vdW-DF2, if it is as volatile as IrI3, IrCl3's dose is over 10,000 times its vapour pressure at 50 to 600 °C, so it would probably just condense there. The model doesn't let it, so any growth there may be false. Near or below the simulated amounts of Cl*, DFT's layers rebuild the face or react, so their saturation is unsure, and a real face may go on reacting.", "r²SCAN+rVV10": 473.0, "optB88-vdW": 473.0, "RPBE": 373.0}, {"member": "IrCp(CO)2", "note": "With shared crowding, 673 K. Any metal from the precursor by itself grows at this compound face's rates, though it would soon cover the face, so such growth may be false. As the precursor lands, a ligand already lets go of much of its hold on the metal, so its binding includes that, and its first barriers aren't those of the whole molecule. Whether a search finds such a form is partly chance, and can make similar precursors' binding differ by over 2 eV. The precursor's carbon has no sink in the model's main runs, so any that stays shuts the face, and limits the growth by assumption. A lack of deposition by the precursor alone, or a window's upper end, is therefore no sign that it's stable. In the other limit, if its carbon can also become graphite with no barrier, which may be too easy, the precursor alone first goes on depositing at 350 °C in rev-vdW-DF2. Only bare C atoms and chains become graphite, so any other fragments can jam the face, and delay that by over 100 K.", "rev-vdW-DF2": 648.0, "r²SCAN+rVV10": 723.0, "optB88-vdW": 648.0, "RPBE": 698.0}, {"member": "IrF6", "note": "None up to 923 K in rev-vdW-DF2, r²SCAN+rVV10, optB88-vdW and RPBE. Near or below the simulated amounts of F*, DFT's layers rebuild the face or react, so their saturation is unsure, and a real face may go on reacting."}, {"member": "IrH(PF3)4", "note": "None up to 923 K in RPBE. With shared crowding, 873 K. Any metal from the precursor by itself grows at this compound face's rates, though it would soon cover the face, so such growth may be false. Near or below the simulated amounts of P*, DFT's layers rebuild the face or react, so their saturation is unsure, and a real face may go on reacting.", "rev-vdW-DF2": 898.0, "r²SCAN+rVV10": 923.0, "optB88-vdW": 873.0}]}, {"quantity": "the lowest temperature at which one dose of the precursor by itself leaves a C atom a nm² in broken ligands, in K", "methods_and_checks": ["Our own mean-field simulations of thermal ALD on one face of the film, every 25 °C from 50 to 650 °C, with rate constants from plane-wave DFT: rev-vdW-DF2's structures and vibrations, and each functional's single points. Doses are 10 Pa of the precursor for 2 s and 100 Pa of each co-reactant for 10 s. optB88-vdW is close kin to rev-vdW-DF2, and RPBE has no dispersion, which can give a molecule a false barrier to landing. The model has only the film's own surface and buries free carbon only where a quantity says so, so it can miss the decomposition that ends a real window. It assumes that by-products never return, so that an uphill cycle can run, that a dose of Si or B limits itself, and that just one layer of a compound film can react in a cycle, and mixes freely. It also assumes that H and a co-reactant's own species don't crowd the precursor's, though in DFT's layers they do. Many windows rest on that, so a note gives rev-vdW-DF2's value with shared crowding where it differs. Each cycle has its own list of steps, whose choice can change a carbon-bearing precursor's growth hundreds of times, and decide whether there is any. A full layer can jam, since a step's products need their whole size in it, which can give a false lack of growth. Growth can be very sensitive to those sizes: making one residue 7% smaller cut one cycle's a hundredfold, and giving fragments that differ only in H their own sizes, in place of one, moved some onsets by over 200 K, in several functionals alike. Growth counts as the film's where it's near its composition, the precursor doesn't go on depositing with its residues, and no one foreign solid stays favoured, with over one atom a nm² of its foreign elements on the face, through all the doses (in unlimited growth, the precursor's) of the last cycle, or of most of the last ones where they swing. One usually is after some dose, so a real film may be impure. Growth doesn't count as self-limited where a longer dose of the precursor, or of a co-reactant with Al or Zn, was found to raise the deposit steeply, to several layers. All four functionals put every checked deposition from a halide, a carbonyl or RuO4 too far uphill, by about half of its enthalpy's mean size, so a lack of growth, or etching, may be false even where they agree. This model missed our pass mark against published processes (70% of each outcome right, and temperatures within 50 K, better than guessing their median and 75% in order). So did an earlier version, whose cases guided its changes. It ran at its own doses, on flat faces, and is fitted to no case, but wasn't built blind to any. Growth counted, self-limited or not, at any temperature that the paper tried, unless one foreign solid stayed favoured. The figures are rev-vdW-DF2's. Its new cases are too few for a pass. Of 6 processes that grew the metal, it grew it in 3, but all of those are just old cases with one more dose. In 6 that grew an oxide or a nitride, it grew no metal, but nothing else either. For 7 precursors, its temperatures of decomposition were a mean 219 K from the published ones (42% of the absolute temperature; +162 K with its sign), or 120 K (23%; +40 K) if their carbon can become graphite, against 85 K for guessing their median. Many of the published ones are only upper bounds, and one is disputed. On the old cases, which are no test of the changes, it grew the metal in 19 of the 24 that did (RPBE in 4, and rev-vdW-DF2 in 2 if every adsorbate crowds every other), and wrongly in 3 of the 11 that didn't. It was off by 78 K (16%; +58 K) in 18 lowest reported temperatures of growth, against 47 K for guessing, and by 267 K (50%; +255 K) in 8 of decomposition, or 126 K (24%; +37 K) with graphite, against 86 K. Temperatures outside 50 to 650 °C count as those ends, and without graphite 9 of the 15 precursors didn't decompose below 650 °C. Most of the processes that grew the metal burn the ligands of Ru, Rh or Ir, and none confirms the model's growth from a chloride, or of a silicide or an aluminide. The model also missed our pass mark on published processes for Co, Cu, Ni, Pt, W and four nitrides, with no silicide or aluminide among them. They were listed beforehand, but the model was then changed after runs on closely related cycles, and a few weren't calculated. In rev-vdW-DF2 it grew the metal in 13 of 15 that did (7 if every adsorbate crowds every other, and 4 in RPBE), though two of those were only a Cu precursor's own decomposition. The count stayed at 13 until more of nitrogen's steps were added, which made it 14, but that came after these results had been seen, so the gain is no test. It grew the metal in just 2 of 12 more that had been set aside as poorer tests. It grew a conducting nitride in 2 of 10 that did, and only from 450 °C. Of 28 that gave an oxide, another nitride or nothing, it wrongly grew the conductor in 11 (4 with that crowding), and nothing in 14. With O₂ or O₃ as the only co-reactant, all 12 processes of Co, Cu, Ni and W really gave oxides, but it gave the metal in 7. It was off by a mean 122 K (23% of the absolute temperature; +89 K with its sign) in 11 lowest reported temperatures of growth, most of all on the nitrides, against 79 K for guessing their median. In 11 temperatures of decomposition, many only bounds and none on Cu or Ni, it was off by 264 K (51%; +264 K), or 135 K (26%; +84 K) with graphite, against 66 K. Those figures count as 650 °C the 2 that didn't grow below that, and the 7 that didn't decompose (1 with graphite)."], "members": [{"member": "Ir(C2H4)2Cp", "note": "None up to 923 K in RPBE. Perhaps lower in r²SCAN+rVV10. Any metal from the precursor by itself grows at this compound face's rates, though it would soon cover the face, so such growth may be false. The precursor's carbon has no sink in the model's main runs, so any that stays shuts the face, and limits the growth by assumption. A lack of deposition by the precursor alone, or a window's upper end, is therefore no sign that it's stable. In the other limit, if its carbon can also become graphite with no barrier, which may be too easy, the precursor alone first goes on depositing at 400 °C in rev-vdW-DF2. Only bare C atoms and chains become graphite, so any other fragments can jam the face, and delay that by over 100 K.", "r²SCAN+rVV10": 323.0, "optB88-vdW": 498.0}, {"member": "Ir(CH2CHCH2)(CO)3", "note": "Perhaps lower in rev-vdW-DF2, r²SCAN+rVV10, optB88-vdW and RPBE. Any metal from the precursor by itself grows at this compound face's rates, though it would soon cover the face, so such growth may be false. The precursor's carbon has no sink in the model's main runs, so any that stays shuts the face, and limits the growth by assumption. A lack of deposition by the precursor alone, or a window's upper end, is therefore no sign that it's stable. In the other limit, if its carbon can also become graphite with no barrier, which may be too easy, the precursor alone first goes on depositing at 225 °C in rev-vdW-DF2. Only bare C atoms and chains become graphite, so any other fragments can jam the face, and delay that by over 100 K.", "rev-vdW-DF2": 323.0, "r²SCAN+rVV10": 323.0, "optB88-vdW": 323.0, "RPBE": 323.0}, {"member": "Ir(CH2CHCH2)3", "note": "None up to 923 K in RPBE. Perhaps lower in rev-vdW-DF2, r²SCAN+rVV10 and optB88-vdW. With shared crowding, 348 K. Any metal from the precursor by itself grows at this compound face's rates, though it would soon cover the face, so such growth may be false. The precursor's carbon has no sink in the model's main runs, so any that stays shuts the face, and limits the growth by assumption. A lack of deposition by the precursor alone, or a window's upper end, is therefore no sign that it's stable. In the other limit, if its carbon can also become graphite with no barrier, which may be too easy, the precursor alone first goes on depositing at 225 °C in rev-vdW-DF2. Only bare C atoms and chains become graphite, so any other fragments can jam the face, and delay that by over 100 K.", "rev-vdW-DF2": 323.0, "r²SCAN+rVV10": 323.0, "optB88-vdW": 323.0}, {"member": "Ir(EtCp)(cod)", "note": "None up to 923 K in RPBE. Perhaps lower in rev-vdW-DF2, r²SCAN+rVV10 and optB88-vdW. Any metal from the precursor by itself grows at this compound face's rates, though it would soon cover the face, so such growth may be false. At 600 °C in optB88-vdW the deposit rises in step with the precursor's dose, though the precursor alone deposits almost nothing. That run has only the shared steps, and may crowd the precursor's own O, N or Si differently, so either result may be false. The precursor's carbon has no sink in the model's main runs, so any that stays shuts the face, and limits the growth by assumption. A lack of deposition by the precursor alone, or a window's upper end, is therefore no sign that it's stable. In the other limit, if its carbon can also become graphite with no barrier, which may be too easy, the precursor alone first goes on depositing at 500 °C in rev-vdW-DF2. Only bare C atoms and chains become graphite, so any other fragments can jam the face, and delay that by over 100 K.", "rev-vdW-DF2": 323.0, "r²SCAN+rVV10": 323.0, "optB88-vdW": 323.0}, {"member": "Ir(Me-amd)(CO)2", "note": "Perhaps lower in rev-vdW-DF2, r²SCAN+rVV10 and optB88-vdW. Any metal from the precursor by itself grows at this compound face's rates, though it would soon cover the face, so such growth may be false. As the precursor lands, a ligand already lets go of much of its hold on the metal, so its binding includes that, and its first barriers aren't those of the whole molecule. Whether a search finds such a form is partly chance, and can make similar precursors' binding differ by over 2 eV. The precursor's carbon has no sink in the model's main runs, so any that stays shuts the face, and limits the growth by assumption. A lack of deposition by the precursor alone, or a window's upper end, is therefore no sign that it's stable. In the other limit, if its carbon can also become graphite with no barrier, which may be too easy, the precursor alone first goes on depositing at 225 °C in rev-vdW-DF2. Only bare C atoms and chains become graphite, so any other fragments can jam the face, and delay that by over 100 K.", "rev-vdW-DF2": 323.0, "r²SCAN+rVV10": 323.0, "optB88-vdW": 323.0, "RPBE": 373.0}, {"member": "Ir(acac)(CO)2", "note": "Perhaps lower in rev-vdW-DF2, r²SCAN+rVV10, optB88-vdW and RPBE. Any metal from the precursor by itself grows at this compound face's rates, though it would soon cover the face, so such growth may be false. As the precursor lands, a ligand already lets go of much of its hold on the metal, so its binding includes that, and its first barriers aren't those of the whole molecule. Whether a search finds such a form is partly chance, and can make similar precursors' binding differ by over 2 eV. The precursor's carbon has no sink in the model's main runs, so any that stays shuts the face, and limits the growth by assumption. A lack of deposition by the precursor alone, or a window's upper end, is therefore no sign that it's stable. In the other limit, if its carbon can also become graphite with no barrier, which may be too easy, the precursor alone first goes on depositing at 550 °C in rev-vdW-DF2. Only bare C atoms and chains become graphite, so any other fragments can jam the face, and delay that by over 100 K. Near or below the simulated amounts of O*, DFT's layers rebuild the face or react, so their saturation is unsure, and a real face may go on reacting.", "rev-vdW-DF2": 323.0, "r²SCAN+rVV10": 323.0, "optB88-vdW": 323.0, "RPBE": 323.0}, {"member": "Ir(acac)3", "note": "None up to 923 K in RPBE. Any metal from the precursor by itself grows at this compound face's rates, though it would soon cover the face, so such growth may be false. The precursor's carbon has no sink in the model's main runs, so any that stays shuts the face, and limits the growth by assumption. A lack of deposition by the precursor alone, or a window's upper end, is therefore no sign that it's stable. In the other limit, if its carbon can also become graphite with no barrier, which may be too easy, the precursor alone first goes on depositing at 250 °C in rev-vdW-DF2. Only bare C atoms and chains become graphite, so any other fragments can jam the face, and delay that by over 100 K.", "rev-vdW-DF2": 373.0, "r²SCAN+rVV10": 348.0, "optB88-vdW": 423.0}, {"member": "IrCl(CO)3", "note": "None up to 923 K in rev-vdW-DF2, r²SCAN+rVV10, optB88-vdW and RPBE. Any metal from the precursor by itself grows at this compound face's rates, though it would soon cover the face, so such growth may be false. The precursor's carbon has no sink in the model's main runs, so any that stays shuts the face, and limits the growth by assumption. A lack of deposition by the precursor alone, or a window's upper end, is therefore no sign that it's stable. In the other limit, if its carbon can also become graphite with no barrier, which may be too easy, the precursor alone first goes on depositing at 325 °C in rev-vdW-DF2. Only bare C atoms and chains become graphite, so any other fragments can jam the face, and delay that by over 100 K. "}, {"member": "IrCp(CO)2", "note": "Perhaps lower in rev-vdW-DF2, r²SCAN+rVV10 and optB88-vdW. With shared crowding, 473 K. Any metal from the precursor by itself grows at this compound face's rates, though it would soon cover the face, so such growth may be false. As the precursor lands, a ligand already lets go of much of its hold on the metal, so its binding includes that, and its first barriers aren't those of the whole molecule. Whether a search finds such a form is partly chance, and can make similar precursors' binding differ by over 2 eV. The precursor's carbon has no sink in the model's main runs, so any that stays shuts the face, and limits the growth by assumption. A lack of deposition by the precursor alone, or a window's upper end, is therefore no sign that it's stable. In the other limit, if its carbon can also become graphite with no barrier, which may be too easy, the precursor alone first goes on depositing at 350 °C in rev-vdW-DF2. Only bare C atoms and chains become graphite, so any other fragments can jam the face, and delay that by over 100 K.", "rev-vdW-DF2": 323.0, "r²SCAN+rVV10": 323.0, "optB88-vdW": 323.0, "RPBE": 348.0}]}, {"quantity": "the lowest temperature at which the precursor by itself goes on depositing if its carbon can also become graphite with no barrier, in K", "methods_and_checks": ["Our own mean-field simulations of thermal ALD on one face of the film, every 25 °C from 50 to 650 °C, with rate constants from plane-wave DFT: rev-vdW-DF2's structures and vibrations, and each functional's single points. Doses are 10 Pa of the precursor for 2 s and 100 Pa of each co-reactant for 10 s. optB88-vdW is close kin to rev-vdW-DF2, and RPBE has no dispersion, which can give a molecule a false barrier to landing. The model has only the film's own surface and buries free carbon only where a quantity says so, so it can miss the decomposition that ends a real window. It assumes that by-products never return, so that an uphill cycle can run, that a dose of Si or B limits itself, and that just one layer of a compound film can react in a cycle, and mixes freely. It also assumes that H and a co-reactant's own species don't crowd the precursor's, though in DFT's layers they do. Many windows rest on that, so a note gives rev-vdW-DF2's value with shared crowding where it differs. Each cycle has its own list of steps, whose choice can change a carbon-bearing precursor's growth hundreds of times, and decide whether there is any. A full layer can jam, since a step's products need their whole size in it, which can give a false lack of growth. Growth can be very sensitive to those sizes: making one residue 7% smaller cut one cycle's a hundredfold, and giving fragments that differ only in H their own sizes, in place of one, moved some onsets by over 200 K, in several functionals alike. Growth counts as the film's where it's near its composition, the precursor doesn't go on depositing with its residues, and no one foreign solid stays favoured, with over one atom a nm² of its foreign elements on the face, through all the doses (in unlimited growth, the precursor's) of the last cycle, or of most of the last ones where they swing. One usually is after some dose, so a real film may be impure. Growth doesn't count as self-limited where a longer dose of the precursor, or of a co-reactant with Al or Zn, was found to raise the deposit steeply, to several layers. All four functionals put every checked deposition from a halide, a carbonyl or RuO4 too far uphill, by about half of its enthalpy's mean size, so a lack of growth, or etching, may be false even where they agree. This model missed our pass mark against published processes (70% of each outcome right, and temperatures within 50 K, better than guessing their median and 75% in order). So did an earlier version, whose cases guided its changes. It ran at its own doses, on flat faces, and is fitted to no case, but wasn't built blind to any. Growth counted, self-limited or not, at any temperature that the paper tried, unless one foreign solid stayed favoured. The figures are rev-vdW-DF2's. Its new cases are too few for a pass. Of 6 processes that grew the metal, it grew it in 3, but all of those are just old cases with one more dose. In 6 that grew an oxide or a nitride, it grew no metal, but nothing else either. For 7 precursors, its temperatures of decomposition were a mean 219 K from the published ones (42% of the absolute temperature; +162 K with its sign), or 120 K (23%; +40 K) if their carbon can become graphite, against 85 K for guessing their median. Many of the published ones are only upper bounds, and one is disputed. On the old cases, which are no test of the changes, it grew the metal in 19 of the 24 that did (RPBE in 4, and rev-vdW-DF2 in 2 if every adsorbate crowds every other), and wrongly in 3 of the 11 that didn't. It was off by 78 K (16%; +58 K) in 18 lowest reported temperatures of growth, against 47 K for guessing, and by 267 K (50%; +255 K) in 8 of decomposition, or 126 K (24%; +37 K) with graphite, against 86 K. Temperatures outside 50 to 650 °C count as those ends, and without graphite 9 of the 15 precursors didn't decompose below 650 °C. Most of the processes that grew the metal burn the ligands of Ru, Rh or Ir, and none confirms the model's growth from a chloride, or of a silicide or an aluminide. The model also missed our pass mark on published processes for Co, Cu, Ni, Pt, W and four nitrides, with no silicide or aluminide among them. They were listed beforehand, but the model was then changed after runs on closely related cycles, and a few weren't calculated. In rev-vdW-DF2 it grew the metal in 13 of 15 that did (7 if every adsorbate crowds every other, and 4 in RPBE), though two of those were only a Cu precursor's own decomposition. The count stayed at 13 until more of nitrogen's steps were added, which made it 14, but that came after these results had been seen, so the gain is no test. It grew the metal in just 2 of 12 more that had been set aside as poorer tests. It grew a conducting nitride in 2 of 10 that did, and only from 450 °C. Of 28 that gave an oxide, another nitride or nothing, it wrongly grew the conductor in 11 (4 with that crowding), and nothing in 14. With O₂ or O₃ as the only co-reactant, all 12 processes of Co, Cu, Ni and W really gave oxides, but it gave the metal in 7. It was off by a mean 122 K (23% of the absolute temperature; +89 K with its sign) in 11 lowest reported temperatures of growth, most of all on the nitrides, against 79 K for guessing their median. In 11 temperatures of decomposition, many only bounds and none on Cu or Ni, it was off by 264 K (51%; +264 K), or 135 K (26%; +84 K) with graphite, against 66 K. Those figures count as 650 °C the 2 that didn't grow below that, and the 7 that didn't decompose (1 with graphite)."], "members": [{"member": "Ir(C2H4)2Cp", "note": "No temperature can be given in RPBE. Any metal from the precursor by itself grows at this compound face's rates, though it would soon cover the face, so such growth may be false. The precursor's carbon has no sink in the model's main runs, so any that stays shuts the face, and limits the growth by assumption. A lack of deposition by the precursor alone, or a window's upper end, is therefore no sign that it's stable. In the other limit, if its carbon can also become graphite with no barrier, which may be too easy, the precursor alone first goes on depositing at 400 °C in rev-vdW-DF2. Only bare C atoms and chains become graphite, so any other fragments can jam the face, and delay that by over 100 K.", "rev-vdW-DF2": 673.0, "r²SCAN+rVV10": 723.0, "optB88-vdW": 673.0}, {"member": "Ir(CH2CHCH2)(CO)3", "note": "Any metal from the precursor by itself grows at this compound face's rates, though it would soon cover the face, so such growth may be false. The precursor's carbon has no sink in the model's main runs, so any that stays shuts the face, and limits the growth by assumption. A lack of deposition by the precursor alone, or a window's upper end, is therefore no sign that it's stable. In the other limit, if its carbon can also become graphite with no barrier, which may be too easy, the precursor alone first goes on depositing at 225 °C in rev-vdW-DF2. Only bare C atoms and chains become graphite, so any other fragments can jam the face, and delay that by over 100 K.", "rev-vdW-DF2": 498.0, "optB88-vdW": 498.0}, {"member": "Ir(CH2CHCH2)3", "note": "No temperature can be given in RPBE. Any metal from the precursor by itself grows at this compound face's rates, though it would soon cover the face, so such growth may be false. The precursor's carbon has no sink in the model's main runs, so any that stays shuts the face, and limits the growth by assumption. A lack of deposition by the precursor alone, or a window's upper end, is therefore no sign that it's stable. In the other limit, if its carbon can also become graphite with no barrier, which may be too easy, the precursor alone first goes on depositing at 225 °C in rev-vdW-DF2. Only bare C atoms and chains become graphite, so any other fragments can jam the face, and delay that by over 100 K.", "rev-vdW-DF2": 498.0}, {"member": "Ir(EtCp)(cod)", "note": "No temperature can be given in RPBE. Any metal from the precursor by itself grows at this compound face's rates, though it would soon cover the face, so such growth may be false. At 600 °C in optB88-vdW the deposit rises in step with the precursor's dose, though the precursor alone deposits almost nothing. That run has only the shared steps, and may crowd the precursor's own O, N or Si differently, so either result may be false. The precursor's carbon has no sink in the model's main runs, so any that stays shuts the face, and limits the growth by assumption. A lack of deposition by the precursor alone, or a window's upper end, is therefore no sign that it's stable. In the other limit, if its carbon can also become graphite with no barrier, which may be too easy, the precursor alone first goes on depositing at 500 °C in rev-vdW-DF2. Only bare C atoms and chains become graphite, so any other fragments can jam the face, and delay that by over 100 K.", "rev-vdW-DF2": 773.0, "r²SCAN+rVV10": 798.0, "optB88-vdW": 773.0}, {"member": "Ir(Me-amd)(CO)2", "note": "Any metal from the precursor by itself grows at this compound face's rates, though it would soon cover the face, so such growth may be false. As the precursor lands, a ligand already lets go of much of its hold on the metal, so its binding includes that, and its first barriers aren't those of the whole molecule. Whether a search finds such a form is partly chance, and can make similar precursors' binding differ by over 2 eV. The precursor's carbon has no sink in the model's main runs, so any that stays shuts the face, and limits the growth by assumption. A lack of deposition by the precursor alone, or a window's upper end, is therefore no sign that it's stable. In the other limit, if its carbon can also become graphite with no barrier, which may be too easy, the precursor alone first goes on depositing at 225 °C in rev-vdW-DF2. Only bare C atoms and chains become graphite, so any other fragments can jam the face, and delay that by over 100 K.", "rev-vdW-DF2": 498.0, "r²SCAN+rVV10": 573.0}, {"member": "Ir(acac)(CO)2", "note": "No temperature can be given in r²SCAN+rVV10, optB88-vdW and RPBE. With shared crowding, 873 K. Any metal from the precursor by itself grows at this compound face's rates, though it would soon cover the face, so such growth may be false. As the precursor lands, a ligand already lets go of much of its hold on the metal, so its binding includes that, and its first barriers aren't those of the whole molecule. Whether a search finds such a form is partly chance, and can make similar precursors' binding differ by over 2 eV. The precursor's carbon has no sink in the model's main runs, so any that stays shuts the face, and limits the growth by assumption. A lack of deposition by the precursor alone, or a window's upper end, is therefore no sign that it's stable. In the other limit, if its carbon can also become graphite with no barrier, which may be too easy, the precursor alone first goes on depositing at 550 °C in rev-vdW-DF2. Only bare C atoms and chains become graphite, so any other fragments can jam the face, and delay that by over 100 K. Near or below the simulated amounts of O*, DFT's layers rebuild the face or react, so their saturation is unsure, and a real face may go on reacting."}, {"member": "Ir(acac)3", "note": "No temperature can be given in RPBE. Any metal from the precursor by itself grows at this compound face's rates, though it would soon cover the face, so such growth may be false. The precursor's carbon has no sink in the model's main runs, so any that stays shuts the face, and limits the growth by assumption. A lack of deposition by the precursor alone, or a window's upper end, is therefore no sign that it's stable. In the other limit, if its carbon can also become graphite with no barrier, which may be too easy, the precursor alone first goes on depositing at 250 °C in rev-vdW-DF2. Only bare C atoms and chains become graphite, so any other fragments can jam the face, and delay that by over 100 K.", "r²SCAN+rVV10": 598.0, "optB88-vdW": 623.0}, {"member": "IrCl(CO)3", "note": "Any metal from the precursor by itself grows at this compound face's rates, though it would soon cover the face, so such growth may be false. The precursor's carbon has no sink in the model's main runs, so any that stays shuts the face, and limits the growth by assumption. A lack of deposition by the precursor alone, or a window's upper end, is therefore no sign that it's stable. In the other limit, if its carbon can also become graphite with no barrier, which may be too easy, the precursor alone first goes on depositing at 325 °C in rev-vdW-DF2. Only bare C atoms and chains become graphite, so any other fragments can jam the face, and delay that by over 100 K. ", "rev-vdW-DF2": 598.0, "r²SCAN+rVV10": 623.0, "optB88-vdW": 623.0, "RPBE": 673.0}, {"member": "IrCp(CO)2", "note": "With shared crowding, 648 K. Any metal from the precursor by itself grows at this compound face's rates, though it would soon cover the face, so such growth may be false. As the precursor lands, a ligand already lets go of much of its hold on the metal, so its binding includes that, and its first barriers aren't those of the whole molecule. Whether a search finds such a form is partly chance, and can make similar precursors' binding differ by over 2 eV. The precursor's carbon has no sink in the model's main runs, so any that stays shuts the face, and limits the growth by assumption. A lack of deposition by the precursor alone, or a window's upper end, is therefore no sign that it's stable. In the other limit, if its carbon can also become graphite with no barrier, which may be too easy, the precursor alone first goes on depositing at 350 °C in rev-vdW-DF2. Only bare C atoms and chains become graphite, so any other fragments can jam the face, and delay that by over 100 K.", "rev-vdW-DF2": 623.0, "r²SCAN+rVV10": 673.0, "optB88-vdW": 623.0, "RPBE": 723.0}]}, {"quantity": "the width of the film's window of self-limited growth up to 400 °C, in K (25 for each temperature in it)", "methods_and_checks": ["Our own mean-field simulations of thermal ALD on one face of the film, every 25 °C from 50 to 650 °C, with rate constants from plane-wave DFT: rev-vdW-DF2's structures and vibrations, and each functional's single points. Doses are 10 Pa of the precursor for 2 s and 100 Pa of each co-reactant for 10 s. optB88-vdW is close kin to rev-vdW-DF2, and RPBE has no dispersion, which can give a molecule a false barrier to landing. The model has only the film's own surface and buries free carbon only where a quantity says so, so it can miss the decomposition that ends a real window. It assumes that by-products never return, so that an uphill cycle can run, that a dose of Si or B limits itself, and that just one layer of a compound film can react in a cycle, and mixes freely. It also assumes that H and a co-reactant's own species don't crowd the precursor's, though in DFT's layers they do. Many windows rest on that, so a note gives rev-vdW-DF2's value with shared crowding where it differs. Each cycle has its own list of steps, whose choice can change a carbon-bearing precursor's growth hundreds of times, and decide whether there is any. A full layer can jam, since a step's products need their whole size in it, which can give a false lack of growth. Growth can be very sensitive to those sizes: making one residue 7% smaller cut one cycle's a hundredfold, and giving fragments that differ only in H their own sizes, in place of one, moved some onsets by over 200 K, in several functionals alike. Growth counts as the film's where it's near its composition, the precursor doesn't go on depositing with its residues, and no one foreign solid stays favoured, with over one atom a nm² of its foreign elements on the face, through all the doses (in unlimited growth, the precursor's) of the last cycle, or of most of the last ones where they swing. One usually is after some dose, so a real film may be impure. Growth doesn't count as self-limited where a longer dose of the precursor, or of a co-reactant with Al or Zn, was found to raise the deposit steeply, to several layers. All four functionals put every checked deposition from a halide, a carbonyl or RuO4 too far uphill, by about half of its enthalpy's mean size, so a lack of growth, or etching, may be false even where they agree. This model missed our pass mark against published processes (70% of each outcome right, and temperatures within 50 K, better than guessing their median and 75% in order). So did an earlier version, whose cases guided its changes. It ran at its own doses, on flat faces, and is fitted to no case, but wasn't built blind to any. Growth counted, self-limited or not, at any temperature that the paper tried, unless one foreign solid stayed favoured. The figures are rev-vdW-DF2's. Its new cases are too few for a pass. Of 6 processes that grew the metal, it grew it in 3, but all of those are just old cases with one more dose. In 6 that grew an oxide or a nitride, it grew no metal, but nothing else either. For 7 precursors, its temperatures of decomposition were a mean 219 K from the published ones (42% of the absolute temperature; +162 K with its sign), or 120 K (23%; +40 K) if their carbon can become graphite, against 85 K for guessing their median. Many of the published ones are only upper bounds, and one is disputed. On the old cases, which are no test of the changes, it grew the metal in 19 of the 24 that did (RPBE in 4, and rev-vdW-DF2 in 2 if every adsorbate crowds every other), and wrongly in 3 of the 11 that didn't. It was off by 78 K (16%; +58 K) in 18 lowest reported temperatures of growth, against 47 K for guessing, and by 267 K (50%; +255 K) in 8 of decomposition, or 126 K (24%; +37 K) with graphite, against 86 K. Temperatures outside 50 to 650 °C count as those ends, and without graphite 9 of the 15 precursors didn't decompose below 650 °C. Most of the processes that grew the metal burn the ligands of Ru, Rh or Ir, and none confirms the model's growth from a chloride, or of a silicide or an aluminide. The model also missed our pass mark on published processes for Co, Cu, Ni, Pt, W and four nitrides, with no silicide or aluminide among them. They were listed beforehand, but the model was then changed after runs on closely related cycles, and a few weren't calculated. In rev-vdW-DF2 it grew the metal in 13 of 15 that did (7 if every adsorbate crowds every other, and 4 in RPBE), though two of those were only a Cu precursor's own decomposition. The count stayed at 13 until more of nitrogen's steps were added, which made it 14, but that came after these results had been seen, so the gain is no test. It grew the metal in just 2 of 12 more that had been set aside as poorer tests. It grew a conducting nitride in 2 of 10 that did, and only from 450 °C. Of 28 that gave an oxide, another nitride or nothing, it wrongly grew the conductor in 11 (4 with that crowding), and nothing in 14. With O₂ or O₃ as the only co-reactant, all 12 processes of Co, Cu, Ni and W really gave oxides, but it gave the metal in 7. It was off by a mean 122 K (23% of the absolute temperature; +89 K with its sign) in 11 lowest reported temperatures of growth, most of all on the nitrides, against 79 K for guessing their median. In 11 temperatures of decomposition, many only bounds and none on Cu or Ni, it was off by 264 K (51%; +264 K), or 135 K (26%; +84 K) with graphite, against 66 K. Those figures count as 650 °C the 2 that didn't grow below that, and the 7 that didn't decompose (1 with graphite)."], "members": [{"member": "Ir(C2H4)2Cp", "note": "Any metal from the precursor by itself grows at this compound face's rates, though it would soon cover the face, so such growth may be false. The precursor's carbon has no sink in the model's main runs, so any that stays shuts the face, and limits the growth by assumption. A lack of deposition by the precursor alone, or a window's upper end, is therefore no sign that it's stable. In the other limit, if its carbon can also become graphite with no barrier, which may be too easy, the precursor alone first goes on depositing at 400 °C in rev-vdW-DF2. Only bare C atoms and chains become graphite, so any other fragments can jam the face, and delay that by over 100 K.", "rev-vdW-DF2": 0.0, "r²SCAN+rVV10": 0.0, "optB88-vdW": 0.0, "RPBE": 0.0}, {"member": "Ir(CH2CHCH2)(CO)3", "note": "Any metal from the precursor by itself grows at this compound face's rates, though it would soon cover the face, so such growth may be false. The precursor's carbon has no sink in the model's main runs, so any that stays shuts the face, and limits the growth by assumption. A lack of deposition by the precursor alone, or a window's upper end, is therefore no sign that it's stable. In the other limit, if its carbon can also become graphite with no barrier, which may be too easy, the precursor alone first goes on depositing at 225 °C in rev-vdW-DF2. Only bare C atoms and chains become graphite, so any other fragments can jam the face, and delay that by over 100 K.", "rev-vdW-DF2": 0.0, "r²SCAN+rVV10": 0.0, "optB88-vdW": 0.0, "RPBE": 0.0}, {"member": "Ir(CH2CHCH2)3", "note": "Any metal from the precursor by itself grows at this compound face's rates, though it would soon cover the face, so such growth may be false. The precursor's carbon has no sink in the model's main runs, so any that stays shuts the face, and limits the growth by assumption. A lack of deposition by the precursor alone, or a window's upper end, is therefore no sign that it's stable. In the other limit, if its carbon can also become graphite with no barrier, which may be too easy, the precursor alone first goes on depositing at 225 °C in rev-vdW-DF2. Only bare C atoms and chains become graphite, so any other fragments can jam the face, and delay that by over 100 K.", "rev-vdW-DF2": 0.0, "r²SCAN+rVV10": 0.0, "optB88-vdW": 0.0, "RPBE": 0.0}, {"member": "Ir(EtCp)(cod)", "note": "Any metal from the precursor by itself grows at this compound face's rates, though it would soon cover the face, so such growth may be false. At 600 °C in optB88-vdW the deposit rises in step with the precursor's dose, though the precursor alone deposits almost nothing. That run has only the shared steps, and may crowd the precursor's own O, N or Si differently, so either result may be false. The precursor's carbon has no sink in the model's main runs, so any that stays shuts the face, and limits the growth by assumption. A lack of deposition by the precursor alone, or a window's upper end, is therefore no sign that it's stable. In the other limit, if its carbon can also become graphite with no barrier, which may be too easy, the precursor alone first goes on depositing at 500 °C in rev-vdW-DF2. Only bare C atoms and chains become graphite, so any other fragments can jam the face, and delay that by over 100 K.", "rev-vdW-DF2": 0.0, "r²SCAN+rVV10": 0.0, "optB88-vdW": 0.0, "RPBE": 0.0}, {"member": "Ir(Me-amd)(CO)2", "note": "Any metal from the precursor by itself grows at this compound face's rates, though it would soon cover the face, so such growth may be false. As the precursor lands, a ligand already lets go of much of its hold on the metal, so its binding includes that, and its first barriers aren't those of the whole molecule. Whether a search finds such a form is partly chance, and can make similar precursors' binding differ by over 2 eV. The precursor's carbon has no sink in the model's main runs, so any that stays shuts the face, and limits the growth by assumption. A lack of deposition by the precursor alone, or a window's upper end, is therefore no sign that it's stable. In the other limit, if its carbon can also become graphite with no barrier, which may be too easy, the precursor alone first goes on depositing at 225 °C in rev-vdW-DF2. Only bare C atoms and chains become graphite, so any other fragments can jam the face, and delay that by over 100 K. In rev-vdW-DF2 at 250 °C a dose converts or removes nearly all of the main solid in the one layer within reach, so with a deeper reach it might go on.", "rev-vdW-DF2": 0.0, "r²SCAN+rVV10": 0.0, "optB88-vdW": 0.0, "RPBE": 0.0}, {"member": "Ir(acac)(CO)2", "note": "With shared crowding, 25 K. Any metal from the precursor by itself grows at this compound face's rates, though it would soon cover the face, so such growth may be false. As the precursor lands, a ligand already lets go of much of its hold on the metal, so its binding includes that, and its first barriers aren't those of the whole molecule. Whether a search finds such a form is partly chance, and can make similar precursors' binding differ by over 2 eV. The precursor's carbon has no sink in the model's main runs, so any that stays shuts the face, and limits the growth by assumption. A lack of deposition by the precursor alone, or a window's upper end, is therefore no sign that it's stable. In the other limit, if its carbon can also become graphite with no barrier, which may be too easy, the precursor alone first goes on depositing at 550 °C in rev-vdW-DF2. Only bare C atoms and chains become graphite, so any other fragments can jam the face, and delay that by over 100 K. In rev-vdW-DF2 at 350 to 400 °C a dose converts or removes nearly all of the main solid in the one layer within reach, so with a deeper reach it might go on. Near or below the simulated amounts of O*, DFT's layers rebuild the face or react, so their saturation is unsure, and a real face may go on reacting.", "rev-vdW-DF2": 0.0, "r²SCAN+rVV10": 0.0, "optB88-vdW": 0.0, "RPBE": 0.0}, {"member": "Ir(acac)3", "note": "Any metal from the precursor by itself grows at this compound face's rates, though it would soon cover the face, so such growth may be false. The precursor's carbon has no sink in the model's main runs, so any that stays shuts the face, and limits the growth by assumption. A lack of deposition by the precursor alone, or a window's upper end, is therefore no sign that it's stable. In the other limit, if its carbon can also become graphite with no barrier, which may be too easy, the precursor alone first goes on depositing at 250 °C in rev-vdW-DF2. Only bare C atoms and chains become graphite, so any other fragments can jam the face, and delay that by over 100 K. In rev-vdW-DF2 at 350 °C a dose converts or removes nearly all of the main solid in the one layer within reach, so with a deeper reach it might go on.", "rev-vdW-DF2": 0.0, "r²SCAN+rVV10": 0.0, "optB88-vdW": 0.0, "RPBE": 0.0}, {"member": "IrCl(CO)3", "note": "With shared crowding, 50 K. At 225 and 350 to 425 °C in RPBE the deposit's ratio of Si to Ir is over an eighth off 1, so some or all of it is another silicide or the metal, though it counts as IrSi. Any metal from the precursor by itself grows at this compound face's rates, though it would soon cover the face, so such growth may be false. The precursor's carbon has no sink in the model's main runs, so any that stays shuts the face, and limits the growth by assumption. A lack of deposition by the precursor alone, or a window's upper end, is therefore no sign that it's stable. In the other limit, if its carbon can also become graphite with no barrier, which may be too easy, the precursor alone first goes on depositing at 325 °C in rev-vdW-DF2. Only bare C atoms and chains become graphite, so any other fragments can jam the face, and delay that by over 100 K. Growth counts as self-limited at 325 °C in rev-vdW-DF2, but may not be saturated, since at up to 100 K less the deposit rises steeply with a longer dose. In rev-vdW-DF2 at 325 to 400 °C a dose converts or removes nearly all of the main solid in the one layer within reach, so with a deeper reach it might go on.", "rev-vdW-DF2": 0.0, "r²SCAN+rVV10": 0.0, "optB88-vdW": 0.0, "RPBE": 100.0}, {"member": "IrCl3", "note": "At 300 to 650 °C in rev-vdW-DF2; 300 to 375 °C in r²SCAN+rVV10; 275 to 325 and 525 to 650 °C in optB88-vdW the deposit's ratio of Si to Ir is over an eighth off 1, so some or all of it is another silicide or the metal, though it counts as IrSi. Any metal from the precursor by itself grows at this compound face's rates, though it would soon cover the face, so such growth may be false. In rev-vdW-DF2, if it is as volatile as IrI3, IrCl3's dose is over 10,000 times its vapour pressure at 50 to 600 °C, so it would probably just condense there. The model doesn't let it, so any growth there may be false. In rev-vdW-DF2 at 225 to 300 °C a dose converts or removes nearly all of the main solid in the one layer within reach, so with a deeper reach it might go on. Near or below the simulated amounts of Cl*, DFT's layers rebuild the face or react, so their saturation is unsure, and a real face may go on reacting.", "rev-vdW-DF2": 0.0, "r²SCAN+rVV10": 0.0, "optB88-vdW": 0.0, "RPBE": 0.0}, {"member": "IrCp(CO)2", "note": "Any metal from the precursor by itself grows at this compound face's rates, though it would soon cover the face, so such growth may be false. As the precursor lands, a ligand already lets go of much of its hold on the metal, so its binding includes that, and its first barriers aren't those of the whole molecule. Whether a search finds such a form is partly chance, and can make similar precursors' binding differ by over 2 eV. The precursor's carbon has no sink in the model's main runs, so any that stays shuts the face, and limits the growth by assumption. A lack of deposition by the precursor alone, or a window's upper end, is therefore no sign that it's stable. In the other limit, if its carbon can also become graphite with no barrier, which may be too easy, the precursor alone first goes on depositing at 350 °C in rev-vdW-DF2. Only bare C atoms and chains become graphite, so any other fragments can jam the face, and delay that by over 100 K.", "rev-vdW-DF2": 0.0, "r²SCAN+rVV10": 0.0, "optB88-vdW": 0.0, "RPBE": 0.0}, {"member": "IrF6", "note": "With shared crowding, 0 K. At 250 °C rev-vdW-DF2 favours solid C after SiH3CH3, by 1.22 eV an atom. The model keeps such atoms on top, for another dose to remove, so a real film may be less pure, or that solid. At 250 °C in optB88-vdW; 325 to 375 °C in RPBE the deposit's ratio of Si to Ir is over an eighth off 1, so some or all of it is another silicide or the metal, though it counts as IrSi. IrF4 leaves as fast as its vapour pressure in the model allows at 50 °C in r²SCAN+rVV10; 50 °C in optB88-vdW. That rate is an upper bound, and the pressure can be several powers of ten off, so any etching, onset or end of growth there is unsure. In rev-vdW-DF2 at 225 to 400 °C a dose converts or removes nearly all of the main solid in the one layer within reach, so with a deeper reach it might go on. Near or below the simulated amounts of F*, DFT's layers rebuild the face or react, so their saturation is unsure, and a real face may go on reacting.", "rev-vdW-DF2": 25.0, "r²SCAN+rVV10": 25.0, "optB88-vdW": 25.0, "RPBE": 150.0}, {"member": "IrH(PF3)4", "note": "Any metal from the precursor by itself grows at this compound face's rates, though it would soon cover the face, so such growth may be false. Near or below the simulated amounts of P*, DFT's layers rebuild the face or react, so their saturation is unsure, and a real face may go on reacting.", "rev-vdW-DF2": 0.0, "r²SCAN+rVV10": 0.0, "optB88-vdW": 0.0, "RPBE": 0.0}], "agreement": {"margin": 25.0, "all methods but RPBE": {"on_each_member's_sign": {"agree": 0, "disagree": 0, "too_close_to_tell": 12}, "on_each_pair's_order": {"agree": 0, "disagree": 0, "too_close_to_tell": 66}}, "all methods": {"on_each_member's_sign": {"agree": 0, "disagree": 0, "too_close_to_tell": 12}, "on_each_pair's_order": {"agree": 0, "disagree": 0, "too_close_to_tell": 66}}, "r²SCAN+rVV10 against rev-vdW-DF2": {"on_each_member's_sign": {"agree": 0, "disagree": 0, "too_close_to_tell": 12}, "on_each_pair's_order": {"agree": 0, "disagree": 0, "too_close_to_tell": 66}, "mean_difference": 0.0, "mean_absolute_difference_as_percent_of_the_mean_size": null, "mean_absolute_difference_in_changes_between_members_as_percent_of_their_mean_size": null}, "optB88-vdW against rev-vdW-DF2": {"on_each_member's_sign": {"agree": 0, "disagree": 0, "too_close_to_tell": 12}, "on_each_pair's_order": {"agree": 0, "disagree": 0, "too_close_to_tell": 66}, "mean_difference": 0.0, "mean_absolute_difference_as_percent_of_the_mean_size": null, "mean_absolute_difference_in_changes_between_members_as_percent_of_their_mean_size": null}, "RPBE against rev-vdW-DF2": {"on_each_member's_sign": {"agree": 0, "disagree": 0, "too_close_to_tell": 12}, "on_each_pair's_order": {"agree": 0, "disagree": 0, "too_close_to_tell": 66}, "mean_difference": 18.8, "mean_absolute_difference_as_percent_of_the_mean_size": null, "mean_absolute_difference_in_changes_between_members_as_percent_of_their_mean_size": null}}}]}